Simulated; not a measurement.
{"material": "perovskite CaTiO₃ with 4 Sr for Ca and 4 Hf for Ti in 8 formula units, with its cations in a quasi-random order, stress-free", "wanted": "its energy against competing phases", "series": ["perovskite ATiO₃ with 4 Sr for A and 4 Hf for Ti in 8 formula units, with its cations in a quasi-random order, stress-free: A changes", "perovskite CaTiO₃ with 4 Sr for Ca and 4 M for Ti in 8 formula units, with its cations in a quasi-random order, stress-free: M changes", "perovskite CaTiO₃ with 4 Sr for Ca in 8 formula units, made neutral, with its cations in a quasi-random order, stress-free: what makes it neutral changes", "perovskite CaTiO₃ with n times 1 Sr for Ca and 1 Hf for Ti, with its cations in a quasi-random order, stress-free: the share changes", "perovskite CaTiO₃ with 4 M for Ca and 4 Hf for Ti in 8 formula units, with its cations in a quasi-random order, stress-free: M changes"], "method": "Plane-wave PAW DFT in VASP 6.6.1 (a patched build, r10), at 0 K and without spin, in a neutral periodic cell, Ca₄Sr₄Ti₄Hf₄O₂₄. It has a cutoff of 600 eV, mostly the GW potentials, a correction for Pulay stress, and 8 k-points, moved a quarter of a step off Γ. Its cations' order is the one in that cell whose pair correlations are nearest to a random alloy's. The learned potential PET-MAD searched for distortions from 34 shaken starts, and PBEsol relaxed its lowest 3 minima and went on from the lowest. As the cell repeats, its added Sr and Hf atoms form an endless network of sites under 4 Å apart. Each functional relaxed the atoms and the lattice itself, and went on downhill wherever a vibration at Γ was unstable, alone or with a strain, whose stiffness was taken from the learned potential. So only distortions with this cell's period were tried. Each other phase has its own search and relaxations, in a cell and on a k-mesh of its own. HSE06's energies are for the r²SCAN+rVV10 structures, as PBEsol's on a fine k-mesh plus the hybrid's change from it on a coarse one.", "definitions": "A formula unit is that of the undoped host, CaTiO₃, with its share of any added or missing atoms. Energies have no zero-point or thermal part, and no surfaces. A cell's framework is the bonds of the cations on Ti's sites, up to 1.3 times each one's mean length. The cell counts as its phase while it keeps most of the ideal framework's bonds, gains few others, and keeps roughly its shape, so it may be tilted, distorted, or rebuilt around a dopant. Coordinations are Hoppe's effective ones. Other compounds of these elements, which weren't tried, may lie lower.", "known_errors": ["These energies have no check against measurements for such oxides.", "In four cases, finer k-meshes moved these energies by up to 1.5 meV per formula unit (6% of that difference), and HSE06's by up to 4 meV (1% of that one).", "A doped cell is one arrangement, and not an average over them. So the arrangement, and the cell's shape, can decide the sign of a change, and of a trend with the share.", "The learned potential slightly favours polar forms. Of the first 135 cells that were searched again from another seed, two ended lower, by 1 and 4 meV per formula unit. "], "a_formula_unit_could_split_into": {"perovskite CaTiO₃": 0.5, "perovskite SrHfO₃": 0.5}, "its energy over the compounds into which it could split, in meV per formula unit": {"r²SCAN+rVV10": 120.9, "PBEsol": 112.6, "LDA": 126.7, "HSE06": 115.4, "methods_agree_on_the_sign": "yes"}, "each_phase_in_r²SCAN+rVV10": {"perovskite": {"space_group": "P1", "a_b_c_A": [3.983, 3.95, 3.933], "volume_per_formula_unit_A3": 61.86, "mean_bond_A_and_coordination": {"Ca": [2.469, 6.8], "Sr": [2.681, 9.4], "Ti": [1.946, 5.4], "Hf": [2.061, 5.9]}, "framework's_bonds": {"ideal": 48, "lost": 0, "new": 0}, "largest_shift_from_an_ideal_site_A": 0.62, "HSE06_gap_eV": 4.26}, "perovskite CaTiO₃": {"space_group": "Pnma", "a_b_c_A": [3.813, 3.813, 3.802], "volume_per_formula_unit_A3": 55.25, "mean_bond_A_and_coordination": {"Ca": [2.462, 7.7], "Ti": [1.953, 6.0]}, "framework's_bonds": {"ideal": 24, "lost": 0, "new": 0}, "largest_shift_from_an_ideal_site_A": 0.44, "HSE06_gap_eV": 3.97}, "perovskite SrHfO₃": {"space_group": "Pnma", "a_b_c_A": [4.078, 4.078, 4.071], "volume_per_formula_unit_A3": 67.69, "mean_bond_A_and_coordination": {"Sr": [2.687, 8.2], "Hf": [2.078, 6.0]}, "framework's_bonds": {"ideal": 24, "lost": 0, "new": 0}, "largest_shift_from_an_ideal_site_A": 0.41, "HSE06_gap_eV": 5.86}}, "run_times": ["a search with the learned potential PET-MAD, 3 runs (20 to 40 atoms): 61 to 224 s each on 16 vCPUs (AMD EPYC).", "PBEsol relaxation in VASP, 4 runs (40 atoms): 429 to 601 s each on 32 vCPUs (AMD EPYC).", "PBEsol forces on displaced atoms in VASP, 13 runs (40 atoms): 1,426 to 2,881 s each on 32 vCPUs (AMD EPYC, Intel Xeon).", "r²SCAN+rVV10 relaxation in VASP (40 atoms): 939 s on 32 vCPUs (AMD EPYC).", "PBEsol permittivity and Born charges by perturbation theory in VASP, 2 runs (40 atoms): 1,200 to 2,066 s each on 32 vCPUs (AMD EPYC).", "r²SCAN+rVV10 forces on displaced atoms in VASP, 8 runs (40 atoms): 850 to 1,300 s each on 32 vCPUs (AMD EPYC).", "r²SCAN+rVV10 relaxation under constant forces in VASP, 4 runs (40 atoms): 959 to 1,819 s each on 32 vCPUs (AMD EPYC, Intel Xeon).", "r²SCAN+rVV10 levels on a fine mesh in VASP (40 atoms): 1,097 s on 32 vCPUs (AMD EPYC).", "PBEsol relaxation under constant forces in VASP, 2 runs (40 atoms): 449 to 835 s each on 32 vCPUs (AMD EPYC, Intel Xeon).", "PBEsol levels on a fine mesh in VASP, 2 runs (40 atoms): 736 to 752 s each on 32 vCPUs (AMD EPYC).", "LDA relaxation in VASP (40 atoms): 423 s on 32 vCPUs (Intel Xeon).", "LDA forces on displaced atoms in VASP, 3 runs (40 atoms): 337 to 1,624 s each on 32 vCPUs (AMD EPYC, Intel Xeon).", "LDA permittivity and Born charges by perturbation theory in VASP (40 atoms): 1,410 s on 32 vCPUs (Intel Xeon).", "LDA relaxation under constant forces in VASP, 2 runs (40 atoms): 520 to 544 s each on 32 vCPUs (AMD EPYC).", "LDA levels on a fine mesh in VASP (40 atoms): 378 s on 32 vCPUs (Intel Xeon).", "HSE06 single point in VASP, 3 runs (20 to 40 atoms): 455 to 1,616 s each on 32 vCPUs (AMD EPYC, Intel Xeon).", "dielectric-dependent hybrid single point in VASP (40 atoms): 1,290 s on 32 vCPUs (AMD EPYC).", "PBEsol relaxation in VASP, 4 runs (20 atoms): 103 to 195 s each on 16 vCPUs (Intel Xeon).", "PBEsol forces on displaced atoms in VASP, 4 runs (20 atoms): 451 to 791 s each on 16 vCPUs (AMD EPYC, Intel Xeon).", "r²SCAN+rVV10 relaxation in VASP, 2 runs (20 atoms): 630 to 967 s each on 16 vCPUs (AMD EPYC).", "PBEsol permittivity and Born charges by perturbation theory in VASP, 2 runs (20 atoms): 544 to 872 s each on 16 vCPUs (AMD EPYC).", "r²SCAN+rVV10 forces on displaced atoms in VASP, 5 runs (20 atoms): 498 to 1,066 s each on 16 vCPUs (AMD EPYC, Intel Xeon).", "LDA relaxation in VASP, 2 runs (20 atoms): 141 to 301 s each on 16 vCPUs (AMD EPYC).", "LDA forces on displaced atoms in VASP, 5 runs (20 atoms): 120 to 623 s each on 16 vCPUs (AMD EPYC).", "PBEsol levels on a fine mesh in VASP, 2 runs (20 atoms): 107 to 229 s each on 16 vCPUs (AMD EPYC, Intel Xeon)."]}